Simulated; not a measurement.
{"property": "segregation of a dopant, solute or vacancy to a planar fault", "host": "Ru", "host_structure": "hcp", "fault": "top of the slip by 1/3[-1 2 -1 0] on (1 0 -1 0)", "guest": "Si on a site of Ru", "series": ["Guests on sites of Ru at the top of the slip by 1/3[-1 2 -1 0] on (1 0 -1 0) in hcp Ru"], "definition": "A segregation energy is that of the cell with the guest at a site, less that with it at the reference, 10.2 Å from the fault's middle. A negative one means that the fault binds the guest. The crystal has slipped by 0.40 of the vector, where its energy is highest, so a negative one lowers the barrier to slip.", "method": "r²SCAN, with plane waves and PAW, in a fixed periodic cell of 144 sites, in which the faults lie 21 Å apart and the guest 10.1 Å from its images. The learned potential PET-MAD, which knows no charge, relaxed 15 starts, with the guest or its neighbours pushed off each site. r²SCAN relaxed every atom, from each ideal site, keeping each start's symmetry, with each atomic plane's centre held sideways. The plane waves faded out smoothly about a cutoff of 450 eV, with Gaussian smearing of 0.2 eV, and energies are taken to zero width. It was relaxed on 4×4×1 k-points, and its energy is on 6×6×2. The DFT code's search for lower electronic states ran on each final structure, on the coarser mesh, and included magnetic ones. PBEsol and RPBE repeated the main sites as single points on r²SCAN's structures, at 360 and 360 eV. The structures were scaled by 0.996 for PBEsol and 1.011 for RPBE, which brings the pure host to that functional's own volume. There is no spin–orbit coupling, and no vibration or temperature. Neighbours are listed out to 3.22 Å, or to 1.22 times the nearest one's distance if that is more.", "known_errors": "These segregation energies haven't been checked against measurements. Wider or longer cells, or denser k-meshes, moved the energies of ten substitutional solutes in nonmagnetic elemental metals by 0.005 eV (5%) on average, and at most by 0.02. Larger cells weren't tried in compounds. A search with three times the starts and no symmetry changed one of 13 cases drawn at random, none of them an interstitial, by over 0.01 eV. That was Ni in TiN, by 0.06, which can leave its site in several directions. A metal's expansion is an estimate, corrected by the finer mesh's stress and a guessed stiffness, and can differ by 0.05 Å from its relaxed structure's.", "segregation_energy_on_the_site_nearest_the_fault's_middle_eV": {"r2SCAN": -0.287, "PBEsol": -0.304, "RPBE": -0.276}, "agreement": "The methods agree on the sign. They span 0.028, or 10% of their mean size.", "lowest_site_near_the_fault": {"height_ang": -1.73, "segregation_energy_eV": {"r2SCAN": -0.737, "PBEsol": -0.729, "RPBE": -0.681}}, "sites": [{"height_ang": -0.83, "segregation_energy_eV": {"r2SCAN": -0.287, "PBEsol": -0.304, "RPBE": -0.276}, "r2SCAN": {"without_the_guest": {"neighbours_ang": "1 Ru at 2.570, 4 Ru at 2.678, 2 Ru at 2.704, 2 Ru at 2.724, 2 Ru at 2.911, 2 Ru at 3.152", "bader_charge_e": 0.0}, "neighbours_ang": "1 Ru at 2.506, 2 Ru at 2.643, 2 Ru at 2.650, 1 Ru at 2.657, 1 Ru at 2.682, 1 Ru at 2.693, 1 Ru at 2.704, 2 Ru at 2.977", "move_off_the_site_ang": 0.07, "bader_charge_e": 0.35, "segregation_on_the_coarser_mesh_eV": -0.293}}, {"height_ang": -1.73, "segregation_energy_eV": {"r2SCAN": -0.737, "PBEsol": -0.729, "RPBE": -0.681}, "r2SCAN": {"without_the_guest": {"neighbours_ang": "1 Ru at 2.570, 2 Ru at 2.589, 2 Ru at 2.639, 4 Ru at 2.678, 2 Ru at 2.704", "bader_charge_e": 0.0}, "neighbours_ang": "1 Ru at 2.489, 2 Ru at 2.569, 2 Ru at 2.649, 3 Ru at 2.656, 1 Ru at 2.723, 2 Ru at 2.739", "move_off_the_site_ang": 0.02, "bader_charge_e": 0.37, "segregation_on_the_coarser_mesh_eV": -0.759}}, {"height_ang": -3.2, "segregation_energy_eV": {"r2SCAN": -0.109}, "r2SCAN": {"without_the_guest": {"neighbours_ang": "2 Ru at 2.589, 4 Ru at 2.647, 2 Ru at 2.704, 4 Ru at 2.725", "bader_charge_e": 0.01}, "neighbours_ang": "2 Ru at 2.600, 4 Ru at 2.632, 2 Ru at 2.683, 1 Ru at 2.721, 1 Ru at 2.729, 1 Ru at 2.746, 1 Ru at 2.760", "move_off_the_site_ang": 0.06, "bader_charge_e": 0.37, "segregation_on_the_coarser_mesh_eV": -0.152}}, {"height_ang": -8.68, "segregation_energy_eV": {"r2SCAN": -0.025}, "r2SCAN": {"without_the_guest": {"neighbours_ang": "6 Ru at 2.642, 2 Ru at 2.696, 4 Ru at 2.704", "bader_charge_e": 0.0}, "neighbours_ang": "6 Ru at 2.642, 2 Ru at 2.696, 2 Ru at 2.708, 2 Ru at 2.716", "move_off_the_site_ang": 0.0, "bader_charge_e": 0.35, "segregation_on_the_coarser_mesh_eV": -0.033}}, {"height_ang": 10.25, "role": "the reference", "stands_at_eV": 0.0, "r2SCAN": {"without_the_guest": {"neighbours_ang": "6 Ru at 2.642, 6 Ru at 2.705", "bader_charge_e": 0.0}, "neighbours_ang": "6 Ru at 2.639, 2 Ru at 2.705, 4 Ru at 2.717", "move_off_the_site_ang": 0.01, "bader_charge_e": 0.34}}], "relaxation_volume_at_the_reference_from_the_cell's_pressure_r2SCAN_ang3": -0.9, "clean_fault_r2SCAN": {"energy_mJ_per_m2": 1213, "expansion_along_the_normal_ang": 0.19, "volume_for_each_site_ang3": 13.62}, "perfect_crystal_r2SCAN": {"space_group": "P6_3/mmc (194)", "unstrained_cell_to_which_the_indices_refer": {"a_ang": 2.704, "b_ang": 2.704, "c_ang": 4.263, "alpha": 90.0, "beta": 90.0, "gamma": 120.0}, "bulk_modulus_at_fixed_shape_and_sites_GPa": 338}, "structures_r2SCAN": {"about": "The atoms are those nearest the guest, in Å from it, with z along the fault's normal.", "cell_ang": [[5.409, -8.525, 0.0], [5.409, 8.525, 0.0], [0.27, 0.0, 21.272]], "at_a_height_of_-0.83_ang": ["Si 0.000 0.000 0.000", "Ru 0.274 0.000 2.491", "Ru 1.317 2.141 -0.817", "Ru 1.317 -2.141 -0.817", "Ru -1.322 2.145 -0.822", "Ru -1.322 -2.145 -0.822", "Ru 2.654 0.000 0.108", "Ru -1.346 0.000 -2.320", "Ru 1.338 0.000 -2.337", "Ru -2.703 0.000 0.088", "Ru -1.109 2.171 1.709", "Ru -1.109 -2.171 1.709", "Ru 1.648 2.183 1.734", "Ru 1.648 -2.183 1.734", "Ru -2.435 0.000 2.632", "Ru -0.004 2.131 -3.102", "Ru -0.004 -2.131 -3.102", "Ru 2.981 0.000 2.632", "Ru 0.003 4.286 0.078", "Ru 0.003 -4.286 0.078", "Ru 0.268 2.129 4.068", "Ru 0.268 -2.129 4.068", "Ru 2.701 2.130 -3.085", "Ru 2.701 -2.130 -3.085", "Ru -2.706 -2.130 -3.087", "Ru -2.706 2.130 -3.087", "Ru 4.046 0.000 -2.276", "Ru 4.045 -2.131 -0.813", "Ru 4.045 2.131 -0.813", "Ru -4.053 -2.129 -0.816"], "at_the_reference": ["Si 0.000 0.000 0.000", "Ru 0.000 -2.139 -1.545", "Ru -1.344 -2.133 0.780", "Ru 0.000 2.139 -1.545", "Ru -1.344 2.133 0.780", "Ru 1.343 -2.133 0.780", "Ru 1.343 2.133 0.780", "Ru -1.368 0.000 -2.334", "Ru 1.368 0.000 -2.334", "Ru 1.345 0.000 2.361", "Ru 2.717 0.000 -0.005", "Ru -2.717 0.000 -0.005", "Ru -1.346 0.000 2.362", "Ru 2.709 -2.141 -1.556", "Ru 2.709 2.141 -1.556", "Ru -2.709 -2.141 -1.556", "Ru -2.709 2.141 -1.556", "Ru 0.000 -2.132 3.132", "Ru 0.000 2.132 3.132", "Ru 0.000 4.245 0.011", "Ru 0.000 -4.245 0.011", "Ru 1.351 -2.133 -3.890", "Ru 1.351 2.133 -3.890", "Ru -1.351 -2.133 -3.890", "Ru -1.351 2.133 -3.890", "Ru 4.059 -2.135 0.784", "Ru 4.059 2.135 0.784", "Ru 2.705 -2.131 3.133", "Ru 2.705 2.131 3.133", "Ru -2.706 -2.131 3.133"]}, "run_times": ["r²SCAN relaxation of the perfect crystal, in the DFT code (2 atoms): 19 s on 8 vCPUs (AMD EPYC).", "r²SCAN single points of the perfect crystal, in the DFT code (18 atoms): 277 s on 8 vCPUs (AMD EPYC).", "r²SCAN relaxations and single points along a slip, in the DFT code (18 atoms): 1,127 s on 16 vCPUs (AMD EPYC).", "a search of a guest's sites and forms on the learned potential PET-MAD (144 atoms): 77 s on 16 vCPUs (AMD EPYC).", "r²SCAN runs of the wide cell without a guest, in the DFT code, 2 runs (144 atoms): 240 to 1,258 s each on 16 vCPUs (AMD EPYC, Intel Xeon).", "r²SCAN relaxation and single point of a guest at one site, in the DFT code, 5 runs (144 atoms): 3,302 to 3,951 s each on 16 vCPUs (AMD EPYC, Intel Xeon).", "PBEsol search for the perfect crystal's volume, in the DFT code (2 atoms): 7 s on 8 vCPUs (AMD EPYC).", "PBEsol single points on r²SCAN's structures, in the DFT code, 3 runs (144 atoms): 752 to 842 s each on 16 vCPUs (AMD EPYC, Intel Xeon).", "RPBE search for the perfect crystal's volume, in the DFT code (2 atoms): 9 s on 8 vCPUs (AMD EPYC).", "RPBE single points on r²SCAN's structures, in the DFT code, 3 runs (144 atoms): 644 to 828 s each on 16 vCPUs (AMD EPYC)."]}